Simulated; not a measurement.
{"formula": "Sc7GaI12", "space_group": "R-3", "property": "Bader charges", "method": {"name": "r²SCAN+rVV10, with Bader's analysis of the density", "program": "our DFT code", "known_error": "In our tests on over 100 crystals, our DFT code's and VASP's mean charges of an element differed by 0.01 e in the median, and by about 0.3 e at most, in perchlorates, where our DFT code's match a calculation with all the electrons."}, "notes": ["A Bader charge is not an oxidation state: in a salt it's usually smaller, and in an alloy it also counts how the atoms share the space.", "Our own script averages the atoms' charges, and gives any maximum of the density on a bond between two like atoms of a non-metal or metalloid to those atoms.", "The values leave out spin–orbit coupling.", "The remaining notes are on the crystal's structure and ground state.", "Without a U, the gap in r²SCAN+rVV10 of a compound with moments on an open d shell can be several times too narrow.", "r²SCAN+rVV10 can choose the wrong magnetic order, or give one to a crystal that really has none."], "caution": "The crystal's structure or ground state is in some doubt; see the notes after the results.", "structure": {"cell": {"a": 14.91, "c": 10.051}, "sites": [["Sc", "3a", 0, 0, 0], ["Sc", "18f", 0.0459, 0.1611, 0.3523], ["Ga", "3b", 0, 0, 0.5], ["I", "18f", 0.0223, 0.5866, 0.1628], ["I", "18f", 0.0522, 0.1817, 0.8343]], "relaxed_in": "r²SCAN+rVV10", "starting_structure": "a guess, made by putting other elements into another crystal's structure, and relaxing or resizing it with learned potentials"}, "values": {"mean_charges_e": {"Sc": 1.56, "Ga": -2.33, "I": -0.72}, "mean_basin_volumes_Å3": {"Sc": 12.7, "Ga": 32.5, "I": 43.6}}, "ground_state": {"method": "r²SCAN+rVV10", "program": "our DFT code", "energy_above_hull_meV_per_atom": 0, "magnetic_order": "antiferromagnetic", "kind_of_order_is_decided_in_this_method": false}, "notes_on_the_results": {"notes": ["The remaining notes are on the crystal's structure and ground state.", "The magnetic order is undecided, since the lowest states are too close to rank with confidence.", "The ground state's band edges weren't searched for again with spin–orbit coupling, so its gap with that may be too wide."]}, "run_times": {"this_property": ["Our DFT code, r²SCAN+rVV10 single point with Bader charges (40 atoms, 80 k-points, spin-polarised): 37 min on 16 vCPUs (AMD EPYC)."]}}